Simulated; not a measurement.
{"formula": "Zr3Mn2Pt", "space_group": "P4/mmm", "property": "magnetic ground state among collinear orders", "method": {"name": "r²SCAN", "program": "dft", "known_error": "On metals of V to Ni other than oxides and halides in our tests, it told rightly whether a magnet has a net moment or is an antiferromagnet in 82 of 96, made strong magnets' net moments 14% too large on average, and gave moments to 13 of 22 that have no magnetic order. Its competing phases and elements may have used any of our builds. Put on one zero, their energies agreed within 0.13 meV per atom in nine of ten, but about one magnetic run in fifty ended in another state."}, "notes": ["The moments are spins alone, and a site's is that within a sphere whose radius is about 0.4 of its atom's shortest bond.", "A label such as Zr1 counts that element's sites, in the structure's order.", "The values with spin–orbit coupling rest on a further run, with no atom moved and the spins started along c. All the others leave it out.", "Plain r²SCAN's moments in the antiferromagnetic metals that we tested were about right where the measured ones are large, but 1 to 2 μB too high where those are about 2 μB or less. Plain r²SCAN also gives moments, small or large, to many metals that have no magnetic order.", "r²SCAN's large moments on Mn made several metals' volumes over 5% too large in our tests."], "caution": "Some of these results are doubtful; see the notes after them.", "structure": {"cell": {"a": 3.304, "c": 10.248}, "sites": [["Zr", "1a", 0, 0, 0], ["Zr", "2g", 0, 0, 0.3352], ["Mn", "2h", 0.5, 0.5, 0.1722], ["Pt", "1d", 0.5, 0.5, 0.5]], "relaxed_in": "r²SCAN", "starting_structure": "a guess, made by putting other elements into a known structure and scaling its cell"}, "values": {"magnetic_order": "antiferromagnetic", "kind_of_order_is_decided_in_this_method": true, "net_moment_μB_per_formula_unit": 0.0, "site_moments_μB": {"Zr1": [0.65, -0.65], "Zr2": [0.45, -0.45], "Mn": [3.5, -3.5]}, "with_spin_orbit": {"sizes_of_spin_moments_μB": {"Zr": {"from": 0.45, "to": 0.67}, "Mn": 3.48}}, "without_it_on_the_same_k_points": {"sizes_of_spin_moments_μB": {"Zr": {"from": 0.45, "to": 0.67}, "Mn": 3.49}}, "list_of_orders": [{"order": "the ground state's order (spins opposed in none of the Mn–Mn pairs at 3.31 Å, none at 3.53 Å and all at 6.68 Å)", "energy_meV_per_magnetic_atom": -2.2}, {"order": "parallel spins on Mn with Zr1 opposed", "energy_meV_per_magnetic_atom": 0}, {"order": "spins opposed in none of the Mn–Mn pairs at 3.31 Å, all at 3.53 Å and none at 6.68 Å", "energy_meV_per_magnetic_atom": 51}, {"order": "spins opposed in none of the Mn–Mn pairs at 3.31 Å, all at 3.53 Å and all at 6.68 Å", "energy_meV_per_magnetic_atom": 62}, {"order": "spins opposed in all of the Mn–Mn pairs at 3.31 Å, all at 3.53 Å and none at 6.68 Å", "energy_meV_per_magnetic_atom": 374}]}, "ground_state": {"method": "r²SCAN", "program": "dft", "energy_above_hull_meV_per_atom": 133}, "notes_on_the_results": {"notes": ["By their coarse meshes of k-points, the list's energies can be several meV off.", "Spins are parallel out to 6.61 Å, and opposed in all of the Mn–Mn pairs at 6.72 Å and in none at 7.39 Å. The spins form (001) layers 3.5 to 6.7 Å apart, two up and two down.", "This is the lowest state found from 14 collinear starts. The list's distances and energies, per Mn, are from rougher runs with fewer k-points, on the structure relaxed from parallel spins. With the two compared states relaxed and with the full k-points, this state lies 5.0 meV per Mn below the state whose large Mn spins are parallel. The list leaves out further states, from +131 up."]}}